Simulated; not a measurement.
{"material": "F-43m GaSb(110) on I-42d CuAlTe₂(110)", "family": "junctions of semiconductors and insulators", "design": {"substrate": "CuAlTe2", "film": "GaSb", "fit": 1}, "method": "One abrupt interface between two stoichiometric slabs in vacuum, at 0 K, with the film strained to the substrate. Indices are on the axes of each space group's standard setting. Each crystal was relaxed beforehand in r²SCAN+rVV10 in VASP. The learned potential PET-MAD ranked its faces and endings, and with D3 chose the arrangement, and but for magnetic metals and some other magnets set the film's thinning and inner displacements and each slab's far face, which DFT holds as they are. r²SCAN+rVV10 in our DFT code (PAW, 480 eV, dipole correction) relaxed up to 6 Å on each side of the interface, and the same atoms of each slab alone, for up to three pairs of endings. The values are those of the pair with the highest work of separation less the cost of its two cuts, which is the potential's less what the bare slabs gain in DFT. Band edges are those of the unstrained bulk crystals in HSE06, plus any spin–orbit shift from r²SCAN in VASP, lined up by the atoms' potentials in each slab's middle, and followed to the interface along any field there.", "check_against_measurements": {"summary": "The valence offsets were compared with published measurements on 103 pairs, whatever face was measured, and the conduction offsets on 40, many of them derived from measured gaps. They were 0.91 and 0.93 eV off (root mean square). Half of the valence offsets were within 0.38 eV, but 19 missed by over 1 eV, and the worst by 3.9 eV. Sorted afterwards, those with a face that is said to be made neutral by a partly filled plane, or with a warning of a field, did no better than predicting no change, and those with a gap of over 6 eV were about 1.2 eV off. The work and the dipole are unchecked. About a fifth of the library was added after this comparison: most of its magnets, ordered alloys and semimetals, every crystal of over 24 atoms, and those with Pr, Nd or a noble gas.", "properties": {"valence offset": {"bar": "missed, with a mean error in a change of 0.92 eV, against a bar of 0.35 and 1.76 for predicting no change", "least_change_taken_as_resolved": "0.95 eV"}, "conduction offset": {"bar": "missed, with a mean error in a change of 0.70 eV, against a bar of 0.35 and 1.42 for predicting no change", "least_change_taken_as_resolved": "0.95 eV"}}}, "known_limit": "Our DFT code often warns that a k-mesh, which is shifted off Γ, lacks the crystal's symmetry. For 107 bulk crystals with that warning, the HSE06 gaps were within 0.1 eV of VASP's. Its effect on the slabs is untested.", "warnings": ["Nothing tests how far the two crystals would react in time, or whether this interface could be grown. Other faces, endings or oxygen contents can give very different values."], "substrate": {"formula": "CuAlTe2", "space_group": "I-42d", "lattice_lengths_A": [6.017, 6.017, 11.96], "face": "(110)", "cells_in_the_ending": 1, "outer_planes_before_relaxing": "CuAlTe₂, CuAlTe₂ at 2.2 Å", "on_the_relaxed_bare_face": "each element's outermost atom lies at a depth of 0.0 Å for Te, 1.0 Å for Cu and 1.2 Å for Al", "hse06_gap_eV": 2.11, "r2scan_rvv10_gap_without_spin_orbit_coupling_eV": 1.69, "spin_orbit_coupling_included": true, "bare_ionisation_energy_eV": 5.33, "bare_electron_affinity_eV": 3.22}, "film": {"formula": "GaSb", "space_group": "F-43m", "lattice_lengths_A": [6.11, 6.11, 6.11], "face": "(110)", "cells_in_the_ending": 1, "outer_planes_before_relaxing": "GaSb, GaSb at 2.2 Å", "on_the_relaxed_bare_face": "each element's outermost atom lies at a depth of 0.0 Å for Sb and 0.8 Å for Ga", "note": "The lattice lengths are the unstrained crystal's, and the bare levels the strained film's.", "hse06_gap_eV": 0.61, "r2scan_rvv10_gap_without_spin_orbit_coupling_eV": 0.49, "spin_orbit_coupling_included": true, "bare_ionisation_energy_eV": 4.52, "bare_electron_affinity_eV": 3.9}, "fit": "2 cells of GaSb(110) on 1 of CuAlTe₂(110), with [1-1-2] along [1-11], in 50.9 Å² and 80 atoms; the film is strained by −1.5% and −2.1% in the plane and +1.3% along its normal", "values": {"valence_offset_eV": 0.76, "conduction_offset_eV": -0.74, "work_of_separation_J_per_m2": 1.13, "shortest_distance_across_A": 2.51, "interface_dipole_eV": -0.05, "alignment": "straddling (type I), with the lower conduction edge in GaSb and the higher valence edge in GaSb"}, "standard_errors": {}, "definitions": {"valence_offset_eV": "The film's valence edge less the substrate's.", "conduction_offset_eV": "The film's conduction edge less the substrate's.", "work_of_separation_J_per_m2": "The energy to part the interface into two relaxed slabs, with the film still strained.", "shortest_distance_across_A": "The shortest distance between an atom of the substrate and one of the film.", "interface_dipole_eV": "How far joining raises the film's levels against the substrate's, from where a common vacuum level puts them."}, "search": ["the learned potential PET-MAD, with D3's dispersion, relaxed 32 placings, and has a work of separation of 1.12 J/m² for this one", "CuAlTe₂ ends, before relaxing and in one cell of its face, in CuAlTe₂, CuAlTe₂ at 2.2 Å", "GaSb ends, before relaxing and in one cell of its face, in GaSb, GaSb at 2.2 Å"], "other_endings": [], "bonding": "shortest distance across 2.51 Å (Sb–Cu, the film's atom first); contacts within 1.17 times their covalent radii and 0.7 Å of both atoms' shortest: Sb–Cu 2.0 per nm² at 2.51 Å, Sb–Al 2.0 per nm² at 2.64 Å, Ga–Te 3.9 per nm² at 2.66–2.74 Å", "structure": {"cell_A": [[7.339, 0.0, 0.0], [-2.406, 6.934, 0.0], [0.0, 0.0, 56.0]], "symbols": "Te Cu Al Te Te Cu Al Te Te Cu Al Te Te Cu Al Te Te Cu Al Te Te Cu Al Te Te Cu Al Te Te Cu Al Te Te Cu Al Te Ga Sb Ga Sb Ga Sb Ga Sb Ga Sb Ga Sb Ga Sb Ga Sb Ga Sb Ga Sb Ga Sb Ga Sb Ga Sb Ga Sb Ga Sb Ga Sb Ga Sb Ga Sb Ga Sb Ga Sb Ga Sb Ga Sb", "substrate_atoms": 36, "positions_from_the_learned_potential_A": [[2.34, 6.09, 7.49], [6.93, 0.31, 8.19], [1.87, 3.65, 8.29], [-0.09, 2.57, 7.15], [-1.19, 6.0, 9.67], [-0.84, 3.4, 9.45], [3.65, 0.07, 9.66], [3.84, 2.68, 9.68], [0.06, 2.6, 11.75], [2.49, 3.47, 11.73], [4.92, 6.9, 11.79], [2.44, 6.05, 11.82], [3.66, 2.57, 13.87], [1.26, 6.93, 13.9], [-1.2, 3.47, 13.9], [-1.17, 6.1, 13.94], [2.5, 6.1, 15.99], [-2.41, 6.93, 16.03], [2.47, 3.47, 16.03], [-0.01, 2.57, 16.07], [-1.21, 6.04, 18.12], [-1.2, 3.47, 18.16], [1.26, 6.93, 18.16], [3.71, 2.63, 18.2], [0.03, 2.62, 20.26], [2.46, 3.47, 20.28], [4.92, 6.93, 20.27], [2.46, 6.04, 20.32], [3.65, 2.56, 22.37], [1.27, 6.92, 22.42], [6.1, 3.47, 22.39], [-1.17, 6.09, 22.42], [2.49, 6.08, 24.5], [4.91, 6.85, 24.52], [2.52, 3.48, 24.57], [0.03, 2.5, 24.53], [3.37, 0.16, 48.06], [3.56, 2.64, 48.85], [2.58, 3.34, 46.47], [0.09, 2.5, 46.33], [-1.13, 3.37, 44.16], [3.73, 2.52, 44.2], [2.55, 3.36, 41.99], [2.55, 5.97, 41.99], [-1.12, 3.36, 39.81], [3.75, 2.51, 39.81], [2.55, 3.36, 37.62], [2.55, 5.97, 37.62], [-1.12, 3.36, 35.43], [3.75, 2.51, 35.43], [2.55, 3.36, 33.24], [2.55, 5.97, 33.24], [-1.11, 3.36, 31.06], [3.75, 2.51, 31.06], [2.55, 3.37, 28.89], [2.57, 5.98, 28.88], [-1.17, 3.49, 26.79], [3.74, 2.5, 26.7], [5.83, 3.63, 48.06], [-1.32, 6.1, 48.85], [-2.3, 6.81, 46.47], [2.55, 5.97, 46.33], [1.34, 6.84, 44.16], [-1.14, 5.99, 44.2], [-2.32, 6.82, 41.99], [0.08, 2.51, 41.99], [1.35, 6.82, 39.81], [-1.12, 5.97, 39.81], [-2.32, 6.82, 37.62], [0.08, 2.51, 37.62], [1.35, 6.82, 35.43], [-1.12, 5.97, 35.43], [-2.32, 6.82, 33.24], [0.08, 2.51, 33.24], [1.35, 6.82, 31.06], [-1.12, 5.97, 31.06], [-2.28, 6.8, 28.84], [0.09, 2.49, 28.88], [1.27, 6.8, 26.75], [-1.21, 6.07, 26.57]], "relaxed_positions_A": [[2.34, 6.09, 7.49], [6.93, 0.31, 8.19], [1.87, 3.65, 8.29], [-0.09, 2.57, 7.15], [-1.19, 6.0, 9.67], [-0.84, 3.4, 9.45], [3.65, 0.07, 9.66], [3.84, 2.68, 9.68], [0.06, 2.6, 11.75], [2.49, 3.47, 11.73], [4.92, 6.9, 11.79], [2.44, 6.05, 11.82], [3.66, 2.57, 13.87], [1.26, 6.93, 13.9], [-1.2, 3.47, 13.9], [-1.17, 6.1, 13.94], [2.5, 6.1, 15.99], [-2.41, 6.93, 16.03], [2.47, 3.47, 16.03], [-0.01, 2.57, 16.07], [-1.21, 6.04, 18.12], [-1.2, 3.47, 18.16], [1.26, 6.93, 18.16], [3.71, 2.63, 18.2], [0.03, 2.62, 20.26], [2.46, 3.47, 20.28], [4.92, 6.93, 20.27], [2.46, 6.04, 20.32], [3.65, 2.56, 22.37], [1.27, 6.92, 22.42], [6.1, 3.47, 22.39], [-1.17, 6.09, 22.42], [2.49, 6.08, 24.5], [4.91, 6.85, 24.52], [2.52, 3.48, 24.57], [0.03, 2.5, 24.53], [3.37, 0.16, 48.06], [3.56, 2.64, 48.85], [2.58, 3.34, 46.47], [0.09, 2.5, 46.33], [-1.13, 3.37, 44.16], [3.73, 2.52, 44.2], [2.55, 3.36, 41.99], [2.55, 5.97, 41.99], [-1.12, 3.36, 39.81], [3.75, 2.51, 39.81], [2.55, 3.36, 37.62], [2.55, 5.97, 37.62], [-1.12, 3.36, 35.43], [3.75, 2.51, 35.43], [2.55, 3.36, 33.24], [2.55, 5.97, 33.24], [-1.11, 3.36, 31.06], [3.75, 2.51, 31.06], [2.55, 3.37, 28.89], [2.57, 5.98, 28.88], [-1.17, 3.49, 26.79], [3.74, 2.5, 26.7], [5.83, 3.63, 48.06], [-1.32, 6.1, 48.85], [-2.3, 6.81, 46.47], [2.55, 5.97, 46.33], [1.34, 6.84, 44.16], [-1.14, 5.99, 44.2], [-2.32, 6.82, 41.99], [0.08, 2.51, 41.99], [1.35, 6.82, 39.81], [-1.12, 5.97, 39.81], [-2.32, 6.82, 37.62], [0.08, 2.51, 37.62], [1.35, 6.82, 35.43], [-1.12, 5.97, 35.43], [-2.32, 6.82, 33.24], [0.08, 2.51, 33.24], [1.35, 6.82, 31.06], [-1.12, 5.97, 31.06], [-2.28, 6.8, 28.84], [0.09, 2.49, 28.88], [1.27, 6.8, 26.75], [-1.21, 6.07, 26.57]], "largest_force_eV_per_A": 0.078}, "run_times": ["structure search with the learned potential PET-MAD and D3 (80 atoms): 148 s on 16 vCPUs (Intel Xeon).", "r²SCAN+rVV10 potentials and edges of a bulk crystal in our DFT code, 2 runs (2 to 8 atoms): 4 to 8 s each on 16 vCPUs (AMD EPYC).", "HSE06 band edges of a bulk crystal in our DFT code, 2 runs (2 to 8 atoms): 8 to 17 s each on 16 vCPUs (AMD EPYC).", "r²SCAN+rVV10 relaxation of a slab in our DFT code, 3 runs (36 to 80 atoms): 27 to 73 s each on 16 vCPUs (AMD EPYC).", "r²SCAN+rVV10 single point of a slab in our DFT code, 3 runs (36 to 80 atoms): 41 to 167 s each on 16 vCPUs (AMD EPYC, Intel Xeon)."]}